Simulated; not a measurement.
{"series": "Adsorption of single atoms on Si₀.₅Ge₀.₅(100)-(2×1), with one H on each dimer atom", "what_changes": "the element", "about": "These values are gathered from the members' own records, and the series may have further members that aren't given here. A pair of members is compared in the methods that have both. The methods disagree on it if two put it in opposite orders, each by more than any stated margin, and it's otherwise too close to tell if one is within that margin. Signs are counted likewise. A percentage is null where the mean size is within the margin. Agreement between methods doesn't show that they're right.", "quantities": [{"quantity": "adsorption energy, in eV", "methods_and_checks": ["Plane-wave PAW DFT, with one adsorbate in a periodic slab's cell. A learned potential proposed the poses, r²SCAN+rVV10 relaxed the best, and the other functionals took its lowest structure, which they relaxed again on metals and left as it was elsewhere, so another form may be lower in them. Each value is for the lowest structure found in which the adsorbate stays whole, counted from the clean slab and the free adsorbate, and is negative for binding. A member that reacted in every start, or in effect in its lowest structure, is missing. Reactions weren't searched for and no barrier was calculated, so a member with no remark on a lower product may be only metastable too. Members can also differ in their cell, as each one's coverage shows, and unlike surfaces in their slab's thickness and in how fully they're ended."], "members": [{"member": "H", "note": "0.8 per nm²; H bonded to the surface's Si at 1.49 Å, with 1 Ge–Si bond of the slab opened; its class is unchecked against measurements", "r²SCAN+rVV10": -1.48, "rev-vdW-DF2": -1.59, "RPBE-D3": -1.52, "HSE06-D3": -1.41, "ωB97M-V": -1.5}, {"member": "N", "note": "0.8 per nm²; N bonded to the surface's Si at 1.67 Å, with 1 Si–Si bond of the slab opened; the search also met a lower product of a reaction, at -4.59 eV in r²SCAN+rVV10; its class is unchecked against measurements", "r²SCAN+rVV10": -4.24, "rev-vdW-DF2": -4.55, "RPBE-D3": -4.26, "HSE06-D3": -4.11, "ωB97M-V": -4.03}, {"member": "O", "note": "0.8 per nm²; O bonded to the surface's Si at 1.64 Å, with 1 Si–Si bond of the slab opened; its class is unchecked against measurements", "r²SCAN+rVV10": -6.43, "rev-vdW-DF2": -6.52, "RPBE-D3": -6.0, "HSE06-D3": -6.18, "ωB97M-V": -6.48}, {"member": "F", "note": "0.8 per nm²; F bonded to the surface's Si at 1.62 Å, with 1 Ge–Si bond of the slab opened; its class is unchecked against measurements", "r²SCAN+rVV10": -3.92, "rev-vdW-DF2": -4.08, "RPBE-D3": -3.82, "HSE06-D3": -3.73, "ωB97M-V": -3.88}, {"member": "S", "note": "0.8 per nm²; S bonded to the surface's Si at 2.15 Å, with 1 Ge–Si bond of the slab opened; its class is unchecked against measurements", "r²SCAN+rVV10": -4.3, "rev-vdW-DF2": -4.26, "RPBE-D3": -4.15, "HSE06-D3": -4.33, "ωB97M-V": -4.22}, {"member": "Cl", "note": "0.8 per nm²; Cl bonded to the surface's Ge at 2.20 Å, with 1 Ge–Si bond of the slab opened, in effect an addition, in which a Ge–Si bond has opened and an H of the slab has moved to another atom; its class is unchecked against measurements", "r²SCAN+rVV10": -2.25, "rev-vdW-DF2": -2.32, "RPBE-D3": -2.25, "HSE06-D3": -2.24, "ωB97M-V": -2.15}, {"member": "Br", "note": "0.8 per nm²; Br bonded to the surface's Si at 2.24 Å, with 1 Ge–Si bond of the slab opened; its class is unchecked against measurements", "r²SCAN+rVV10": -1.7, "rev-vdW-DF2": -1.68, "RPBE-D3": -1.66, "HSE06-D3": -1.74, "ωB97M-V": -1.53}], "agreement": {"margin": 0.05, "all methods": {"on_each_member's_sign": {"agree": 7, "disagree": 0}, "on_each_pair's_order": {"agree": 19, "disagree": 1, "too_close_to_tell": 1}}, "rev-vdW-DF2 against r²SCAN+rVV10": {"on_each_member's_sign": {"agree": 7, "disagree": 0}, "on_each_pair's_order": {"agree": 20, "disagree": 1}, "mean_difference": -0.0971, "mean_absolute_difference_as_percent_of_the_mean_size": 3.3, "mean_absolute_difference_in_changes_between_members_as_percent_of_their_mean_size": 6.6}, "RPBE-D3 against r²SCAN+rVV10": {"on_each_member's_sign": {"agree": 7, "disagree": 0}, "on_each_pair's_order": {"agree": 20, "disagree": 1}, "mean_difference": 0.0943, "mean_absolute_difference_as_percent_of_the_mean_size": 3.2, "mean_absolute_difference_in_changes_between_members_as_percent_of_their_mean_size": 8.4}, "HSE06-D3 against r²SCAN+rVV10": {"on_each_member's_sign": {"agree": 7, "disagree": 0}, "on_each_pair's_order": {"agree": 21, "disagree": 0}, "mean_difference": 0.0829, "mean_absolute_difference_as_percent_of_the_mean_size": 3.0, "mean_absolute_difference_in_changes_between_members_as_percent_of_their_mean_size": 6.5}, "ωB97M-V against r²SCAN+rVV10": {"on_each_member's_sign": {"agree": 7, "disagree": 0}, "on_each_pair's_order": {"agree": 20, "disagree": 0, "too_close_to_tell": 1}, "mean_difference": 0.0757, "mean_absolute_difference_as_percent_of_the_mean_size": 2.8, "mean_absolute_difference_in_changes_between_members_as_percent_of_their_mean_size": 5.5}}}]}